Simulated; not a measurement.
{"material": "P2₁/c MoO₂(10-1) on P-4m2 AlInP₂(100) [zincblende (110)]", "family": "metals on semiconductors and insulators", "design": {"substrate": "AlInP2", "film": "MoO2", "fit": 1}, "method": "One abrupt interface between two stoichiometric slabs in vacuum, at 0 K, with the film strained to the substrate. Indices are on the axes of each space group's standard setting. Each crystal was relaxed beforehand in r²SCAN+rVV10 in VASP. The learned potential PET-MAD ranked its faces and endings, and with D3 chose the arrangement, and but for magnetic metals and some other magnets set the film's thinning and inner displacements and each slab's far face, which DFT holds as they are. r²SCAN+rVV10 in our DFT code (PAW, 480 eV, dipole correction) relaxed up to 6 Å on each side of the interface, and the same atoms of each slab alone, for up to three pairs of endings. The values are those of the pair with the highest work of separation less the cost of its two cuts, which is the potential's less what the bare slabs gain in DFT. Band edges are those of the unstrained bulk crystals in HSE06, plus any spin–orbit shift from r²SCAN in VASP, lined up by the atoms' potentials in each slab's middle, and followed to the interface along any field there.", "check_against_measurements": {"summary": "The barriers were compared with published measurements on 249 pairs, whatever face was measured and with a pair's two barriers related by its measured gap, and were 0.45 eV off for electrons and 0.53 for holes (root mean square), with the largest misses on wide gaps. Their differences between two substrates under one metal beat predicting none, though for electrons only narrowly without the gaps of over 5 eV, but those between two metals on one substrate didn't: they were 0.44 eV off against 0.38, though 70% of those measured at 0.2 eV or more had the right sign. The works were compared with those of 62 pairs, mostly from liquid drops on ceramics or glass and then raised by 28% (the median by which the solid metals' calculated surface energies exceed their liquids' measured surface tensions), and were 0.76 J/m² too high on average, most of all on nitrides, SiC and diamond, and their differences were worse than predicting none (1.04 against 0.54 J/m²). The dipole is unchecked. Where two metals' barriers were calculated to differ by 0.65 eV or more, the measured difference was typically a third of that, so a ranking of metals is the calculation's, and may not hold in real contacts. The 25 electron barriers that were calculated at 0.6 eV or less, with 1.5 eV or more for holes, were 0.5 eV too low on average. About a fifth of the library was added after this comparison: most of its magnets, ordered alloys and semimetals, every crystal of over 24 atoms, and those with Pr, Nd or a noble gas. Eleven electron barriers with those metals, seven of them Cr's, were then 0.77 eV off, or 0.43 without Cr on BN, which was 2.2 eV too low. Three more were stopped unfinished.", "properties": {"electron barrier": {"bar": "missed, with an error in a change of substrate of 0.63 eV, against a bar of 0.40 and 1.31 for predicting no change", "least_change_taken_as_resolved": "0.65 eV"}, "hole barrier": {"bar": "missed, with an error in a change of substrate of 0.80 eV, against a bar of 0.40 and 1.71 for predicting no change", "least_change_taken_as_resolved": "0.8 eV"}}, "failed": {"a barrier's change between two metals on one substrate": "an error of 0.44 eV, against a bar of 0.40 and 0.38 for predicting no change", "work of separation": "an error in a change of 1.04 J/m², against a bar of 0.45 and 0.54 for predicting no change"}}, "known_limit": "Against measurements of liquid metals on crystals with a gap, this method's works of separation did worse than predicting no change. They are those of ideal, clean faces, and can be many times the measured ones, above all on diamond, SiC and nitrides.", "warnings": ["Under this face, AlInP₂'s ordered cell has planes with unlike shares of In and Al, where a random alloy's are alike. So its bare levels and the values belong to this ordering and ending, and needn't be the alloy's.", "MoO₂ is taken to have no magnetic order, and so has no spin here, whether or not r²SCAN would give it a moment.", "AlInP₂ is a small ordered cell, which stands for a crystal whose mixed atoms are usually disordered. Its gap and band edges may differ from a random one's by a few tenths of an eV.", "Nothing tests how far the two crystals would react in time, or whether this interface could be grown. Other faces, endings or oxygen contents can give very different values."], "caution": "Some of these results are doubtful; see the notes after them.", "substrate": {"formula": "AlInP2", "space_group": "P-4m2", "lattice_lengths_A": [4.0, 4.0, 5.688], "face": "(100)", "cells_in_the_ending": 1, "outer_planes_before_relaxing": "AlP, InP at 2.0 Å", "on_the_relaxed_bare_face": "each element's outermost atom lies at a depth of 0.0 Å for P, 0.7 Å for Al and 2.1 Å for In", "hse06_gap_eV": 2.19, "r2scan_rvv10_gap_without_spin_orbit_coupling_eV": 1.84, "spin_orbit_coupling_included": true, "bare_ionisation_energy_eV": 5.94, "bare_electron_affinity_eV": 3.76}, "film": {"formula": "MoO2", "space_group": "P2_1/c", "lattice_lengths_A": [5.534, 4.865, 5.636], "face": "(10-1)", "cells_in_the_ending": 1, "outer_planes_before_relaxing": "O₂, Mo₂ at 1.1 Å, O₂ at 2.2 Å, O₂ at 2.5 Å (the cut goes through a plane of O₃, and leaves it partly filled, with O₂)", "on_the_relaxed_bare_face": "each element's outermost atom lies at a depth of 0.0 Å for O and 1.2 Å for Mo", "note": "The lattice lengths are the unstrained crystal's, and the bare levels the strained film's.", "bare_work_function_eV": 4.77}, "fit": "4 cells of MoO₂(10-1) on 5 of AlInP₂(100), with [101] along [001], in 113.7 Å² and 220 atoms; the film is strained by +2.8% and +2.1% in the plane and −3.4% along its normal", "values": {"electron_barrier_eV": 1.28, "hole_barrier_eV": 0.9, "work_of_separation_J_per_m2": 1.35, "shortest_distance_across_A": 1.67, "interface_dipole_eV": -0.27}, "standard_errors": {}, "definitions": {"electron_barrier_eV": "The substrate's conduction edge less the Fermi level.", "hole_barrier_eV": "The Fermi level less the substrate's valence edge.", "work_of_separation_J_per_m2": "The energy to part the interface into two relaxed slabs, with the film still strained.", "shortest_distance_across_A": "The shortest distance between an atom of the substrate and one of the film.", "interface_dipole_eV": "How far joining raises the film's levels against the substrate's, from where a common vacuum level puts them."}, "search": ["the learned potential PET-MAD, with D3's dispersion, relaxed 32 placings of 2 pairs of endings, and has a work of separation of 0.97 J/m² for this one", "AlInP₂ ends, before relaxing and in one cell of its face, in AlP, InP at 2.0 Å", "MoO₂ ends, before relaxing and in one cell of its face, in O₂, Mo₂ at 1.1 Å, O₂ at 2.2 Å, O₂ at 2.5 Å (the cut goes through a plane of O₃, and leaves it partly filled, with O₂)", "AlInP₂'s indices are on its ordered cell's axes, and its (100) is the (110) face of its parent zincblende"], "other_endings": ["in the same DFT with AlInP₂ ending in InP, AlP at 2.0 Å, which ranks 0.76 J/m² behind: electron barrier 0.99 eV, hole barrier 1.20 eV, dipole +0.20 eV and work of separation 0.59 J/m², with a bare ionisation energy of 5.78 eV for AlInP₂ and O–In nearest across (its joined cell's furthest atom, of O, moved 1.59 Å; less sure, for a rearranged joined cell)"], "bonding": "shortest distance across 1.67 Å (O–P, the film's atom first); contacts within 1.17 times their covalent radii and 0.7 Å of both atoms' shortest: O–P 0.9 per nm² at 1.67 Å, O–Al 6.2 per nm² at 1.75–1.93 Å, Mo–P 3.5 per nm² at 2.38–2.58 Å", "structure": {"cell_A": [[0.0, 5.688, 0.0], [-19.998, 0.0, 0.0], [0.0, 0.0, 44.8]], "symbols": "In P Al P In P Al P In P Al P In P Al P In P Al P In P Al P In P Al P In P Al P In P Al P In P Al P In P Al P In P Al P In P Al P In P Al P In P Al P In P Al P In P Al P In P Al P In P Al P In P Al P In P Al P In P Al P In P Al P In P Al P In P Al P O O Mo Mo O O O O Mo Mo O O O O Mo Mo O O O O Mo Mo O O O O Mo Mo O O O O Mo Mo O O O O Mo Mo O O O O Mo Mo O O O O Mo Mo O O O O Mo Mo O O O O Mo Mo O O O O Mo Mo O O O O Mo Mo O O O O Mo Mo O O O O Mo Mo O O O O Mo Mo O O O O Mo Mo O O O O Mo Mo O O O O Mo Mo O O O O Mo Mo O O", "substrate_atoms": 100, "positions_from_the_learned_potential_A": [[-16.0, 5.27, 7.34], [-14.0, 3.94, 6.76], [-14.0, 2.82, 8.85], [-16.0, 1.53, 8.9], [-16.0, 5.67, 10.94], [-14.0, 4.11, 10.89], [-14.0, 2.84, 12.9], [-16.0, 1.55, 12.9], [-16.0, 0.0, 14.9], [-14.0, 4.14, 14.9], [-14.0, 2.84, 16.9], [-16.0, 1.55, 16.9], [-16.0, 0.0, 18.9], [-14.0, 4.14, 18.9], [-14.04, 2.75, 20.77], [-16.03, 1.53, 20.9], [-15.93, 0.07, 22.98], [-14.07, 4.1, 22.63], [-13.7, 2.88, 24.56], [-15.86, 1.97, 24.72], [-12.0, 5.27, 7.34], [-10.0, 3.94, 6.76], [-10.0, 2.82, 8.85], [-12.0, 1.53, 8.9], [-12.0, 5.67, 10.94], [-10.0, 4.11, 10.89], [-10.0, 2.84, 12.9], [-12.0, 1.55, 12.9], [-12.0, 0.0, 14.9], [-10.0, 4.14, 14.9], [-10.0, 2.84, 16.9], [-12.0, 1.55, 16.9], [-12.0, 0.0, 18.9], [-10.0, 4.14, 18.9], [-9.95, 2.8, 20.91], [-11.98, 1.55, 20.88], [-11.98, 5.43, 22.63], [-10.03, 3.93, 23.0], [-10.43, 2.35, 24.87], [-12.34, 0.99, 24.74], [-8.01, 5.27, 7.34], [-6.0, 3.94, 6.76], [-6.0, 2.82, 8.85], [-8.0, 1.53, 8.9], [-8.0, 5.67, 10.94], [-6.0, 4.11, 10.89], [-6.0, 2.84, 12.9], [-8.0, 1.55, 12.9], [-8.0, 0.0, 14.9], [-6.0, 4.14, 14.9], [-6.0, 2.84, 16.9], [-8.0, 1.55, 16.9], [-8.0, 0.0, 18.9], [-6.0, 4.14, 18.9], [-6.0, 2.86, 20.95], [-7.98, 1.48, 20.97], [-8.06, 5.59, 23.02], [-5.97, 4.17, 22.95], [-6.24, 3.0, 25.05], [-8.25, 1.51, 24.96], [-4.01, 5.27, 7.34], [-2.0, 3.94, 6.76], [-2.0, 2.82, 8.85], [-4.0, 1.53, 8.9], [-4.0, 5.67, 10.94], [-2.0, 4.11, 10.89], [-2.0, 2.84, 12.9], [-4.0, 1.55, 12.9], [-4.0, 0.0, 14.9], [-2.0, 4.14, 14.9], [-2.0, 2.84, 16.9], [-4.0, 1.55, 16.9], [-4.0, 0.0, 18.9], [-2.0, 4.14, 18.9], [-2.0, 2.9, 20.92], [-3.99, 1.58, 20.94], [-4.0, 0.13, 23.04], [-1.91, 4.31, 22.85], [-2.25, 3.23, 24.87], [-4.01, 1.69, 25.04], [-0.01, 5.27, 7.34], [-18.0, 3.94, 6.76], [-18.0, 2.82, 8.85], [-0.0, 1.53, 8.9], [-20.0, 5.67, 10.94], [-18.0, 4.11, 10.89], [-18.0, 2.84, 12.9], [0.0, 1.55, 12.9], [0.0, 0.0, 14.9], [-18.0, 4.14, 14.9], [-18.0, 2.84, 16.9], [0.0, 1.55, 16.9], [0.0, 0.0, 18.9], [-18.0, 4.14, 18.9], [-18.01, 2.84, 20.84], [-0.02, 1.59, 20.96], [-19.94, 0.21, 23.1], [-18.01, 4.37, 22.62], [-17.83, 3.22, 24.55], [-19.06, 1.34, 25.26], [-17.59, 1.79, 38.04], [-18.16, 4.75, 37.7], [-17.58, 3.17, 36.74], [-17.65, 0.55, 36.59], [-16.5, 4.72, 35.85], [-16.46, 1.92, 35.68], [-19.01, 3.27, 35.53], [-19.09, 0.55, 35.39], [-15.07, 4.59, 34.41], [-0.02, 2.08, 34.28], [-16.0, 0.46, 33.42], [-16.13, 3.4, 33.26], [-18.6, 4.75, 33.18], [-18.5, 1.99, 33.01], [-17.51, 0.36, 32.12], [-17.61, 3.55, 31.94], [-16.6, 1.92, 31.05], [-16.48, 4.85, 30.91], [-19.0, 0.5, 30.79], [-19.12, 3.43, 30.63], [-15.15, 1.8, 29.75], [-0.05, 5.01, 29.61], [-16.0, 3.39, 28.67], [-16.2, 0.54, 28.57], [-18.68, 1.94, 28.38], [-18.61, 4.78, 28.2], [-17.44, 3.14, 27.52], [-17.78, 0.67, 27.12], [-17.49, 4.28, 25.98], [-16.2, 1.73, 26.33], [-2.59, 1.79, 38.04], [-3.17, 4.75, 37.7], [-2.58, 3.17, 36.74], [-2.65, 0.55, 36.59], [-1.5, 4.72, 35.85], [-1.47, 1.92, 35.68], [-4.02, 3.27, 35.53], [-4.09, 0.55, 35.39], [-0.08, 4.59, 34.41], [-5.02, 2.08, 34.28], [-1.0, 0.46, 33.42], [-1.13, 3.4, 33.26], [-3.6, 4.75, 33.18], [-3.5, 1.99, 33.01], [-2.51, 0.36, 32.12], [-2.61, 3.55, 31.94], [-1.61, 1.91, 31.06], [-1.51, 4.85, 30.89], [-3.97, 0.53, 30.82], [-4.1, 3.44, 30.65], [-0.15, 1.78, 29.76], [-5.01, 5.02, 29.67], [-1.06, 3.36, 28.74], [-1.17, 0.59, 28.47], [-3.7, 2.02, 28.39], [-3.64, 4.95, 28.2], [-2.48, 3.33, 27.58], [-2.7, 0.89, 27.15], [-2.35, 4.61, 26.08], [-1.44, 2.28, 26.21], [-7.59, 1.79, 38.04], [-8.17, 4.75, 37.7], [-7.58, 3.17, 36.74], [-7.65, 0.55, 36.59], [-6.5, 4.72, 35.85], [-6.46, 1.92, 35.68], [-9.02, 3.27, 35.53], [-9.09, 0.55, 35.39], [-5.07, 4.59, 34.41], [-10.02, 2.08, 34.28], [-6.0, 0.46, 33.42], [-6.13, 3.4, 33.26], [-8.6, 4.75, 33.18], [-8.5, 1.99, 33.01], [-7.51, 0.36, 32.12], [-7.61, 3.55, 31.94], [-6.6, 1.92, 31.1], [-6.47, 4.86, 30.96], [-8.95, 0.57, 30.79], [-9.09, 3.47, 30.62], [-5.12, 1.8, 29.82], [-10.01, 5.05, 29.63], [-6.08, 3.39, 28.9], [-6.18, 0.56, 28.62], [-8.72, 2.0, 28.32], [-8.6, 4.93, 28.15], [-7.4, 3.29, 27.63], [-7.56, 0.82, 27.24], [-6.96, 4.43, 26.15], [-6.11, 2.16, 26.67], [-12.59, 1.79, 38.04], [-13.16, 4.75, 37.7], [-12.58, 3.17, 36.74], [-12.65, 0.55, 36.59], [-11.5, 4.72, 35.85], [-11.46, 1.92, 35.68], [-14.02, 3.27, 35.53], [-14.09, 0.55, 35.39], [-10.07, 4.59, 34.41], [-15.02, 2.08, 34.28], [-11.0, 0.46, 33.42], [-11.13, 3.4, 33.26], [-13.6, 4.75, 33.18], [-13.5, 1.99, 33.01], [-12.51, 0.36, 32.12], [-12.61, 3.55, 31.94], [-11.6, 1.92, 31.08], [-11.47, 4.89, 30.94], [-13.99, 0.55, 30.79], [-14.09, 3.44, 30.59], [-10.11, 1.86, 29.8], [-15.01, 5.04, 29.59], [-11.07, 3.51, 28.85], [-11.07, 0.65, 28.52], [-13.72, 2.07, 28.27], [-13.5, 5.08, 28.21], [-12.47, 3.35, 27.51], [-12.43, 0.95, 27.26], [-13.19, 3.91, 25.88], [-11.01, 2.51, 26.56]], "relaxed_positions_A": [[-16.0, 5.27, 7.34], [-14.0, 3.94, 6.76], [-14.0, 2.82, 8.85], [-16.0, 1.53, 8.9], [-16.0, 5.67, 10.94], [-14.0, 4.11, 10.89], [-14.0, 2.84, 12.9], [-16.0, 1.55, 12.9], [-16.0, 0.0, 14.9], [-14.0, 4.14, 14.9], [-14.0, 2.84, 16.9], [-16.0, 1.55, 16.9], [-16.0, 0.0, 18.9], [-14.0, 4.14, 18.9], [-14.04, 2.76, 20.79], [-16.03, 1.54, 20.9], [-15.95, 0.1, 23.0], [-14.09, 4.1, 22.67], [-13.69, 2.9, 24.61], [-15.87, 2.01, 24.76], [-12.0, 5.27, 7.34], [-10.0, 3.94, 6.76], [-10.0, 2.82, 8.85], [-12.0, 1.53, 8.9], [-12.0, 5.67, 10.94], [-10.0, 4.11, 10.89], [-10.0, 2.84, 12.9], [-12.0, 1.55, 12.9], [-12.0, 0.0, 14.9], [-10.0, 4.14, 14.9], [-10.0, 2.84, 16.9], [-12.0, 1.55, 16.9], [-12.0, 0.0, 18.9], [-10.0, 4.14, 18.9], [-9.95, 2.8, 20.91], [-11.99, 1.54, 20.89], [-11.99, 5.44, 22.64], [-10.04, 3.93, 23.01], [-10.44, 2.37, 24.89], [-12.35, 0.98, 24.79], [-8.01, 5.27, 7.34], [-6.0, 3.94, 6.76], [-6.0, 2.82, 8.85], [-8.0, 1.53, 8.9], [-8.0, 5.67, 10.94], [-6.0, 4.11, 10.89], [-6.0, 2.84, 12.9], [-8.0, 1.55, 12.9], [-8.0, 0.0, 14.9], [-6.0, 4.14, 14.9], [-6.0, 2.84, 16.9], [-8.0, 1.55, 16.9], [-8.0, 0.0, 18.9], [-6.0, 4.14, 18.9], [-6.0, 2.84, 20.95], [-7.99, 1.47, 20.98], [-8.05, 5.57, 23.03], [-5.97, 4.14, 22.97], [-6.27, 2.98, 25.06], [-8.26, 1.51, 24.96], [-4.01, 5.27, 7.34], [-2.0, 3.94, 6.76], [-2.0, 2.82, 8.85], [-4.0, 1.53, 8.9], [-4.0, 5.67, 10.94], [-2.0, 4.11, 10.89], [-2.0, 2.84, 12.9], [-4.0, 1.55, 12.9], [-4.0, 0.0, 14.9], [-2.0, 4.14, 14.9], [-2.0, 2.84, 16.9], [-4.0, 1.55, 16.9], [-4.0, 0.0, 18.9], [-2.0, 4.14, 18.9], [-2.0, 2.9, 20.92], [-3.98, 1.56, 20.95], [-3.99, 0.1, 23.04], [-1.88, 4.3, 22.87], [-2.25, 3.23, 24.89], [-4.0, 1.66, 25.04], [-0.01, 5.27, 7.34], [-18.0, 3.94, 6.76], [-18.0, 2.82, 8.85], [-0.0, 1.53, 8.9], [-20.0, 5.67, 10.94], [-18.0, 4.11, 10.89], [-18.0, 2.84, 12.9], [0.0, 1.55, 12.9], [0.0, 0.0, 14.9], [-18.0, 4.14, 14.9], [-18.0, 2.84, 16.9], [0.0, 1.55, 16.9], [0.0, 0.0, 18.9], [-18.0, 4.14, 18.9], [-18.01, 2.85, 20.85], [-0.02, 1.59, 20.95], [-19.94, 0.26, 23.13], [-18.02, 4.39, 22.63], [-17.84, 3.3, 24.6], [-19.07, 1.4, 25.3], [-17.59, 1.77, 38.07], [-18.16, 4.73, 37.72], [-17.58, 3.15, 36.77], [-17.65, 0.52, 36.61], [-16.5, 4.7, 35.88], [-16.46, 1.9, 35.7], [-19.01, 3.25, 35.56], [-19.09, 0.53, 35.41], [-15.07, 4.57, 34.44], [-0.02, 2.06, 34.31], [-15.99, 0.43, 33.45], [-16.12, 3.38, 33.28], [-18.59, 4.73, 33.21], [-18.5, 1.97, 33.03], [-17.51, 0.34, 32.14], [-17.6, 3.53, 31.97], [-16.59, 1.89, 31.08], [-16.48, 4.83, 30.93], [-19.0, 0.49, 30.82], [-19.12, 3.42, 30.65], [-15.14, 1.79, 29.78], [-0.03, 5.01, 29.62], [-16.0, 3.38, 28.7], [-16.17, 0.54, 28.59], [-18.66, 1.93, 28.42], [-18.6, 4.81, 28.24], [-17.44, 3.15, 27.55], [-17.75, 0.7, 27.15], [-17.44, 4.34, 26.03], [-16.2, 1.77, 26.38], [-2.59, 1.77, 38.07], [-3.16, 4.73, 37.72], [-2.58, 3.15, 36.77], [-2.65, 0.52, 36.61], [-1.5, 4.7, 35.88], [-1.46, 1.9, 35.7], [-4.01, 3.25, 35.56], [-4.09, 0.53, 35.41], [-0.07, 4.57, 34.44], [-5.02, 2.06, 34.31], [-1.0, 0.43, 33.45], [-1.12, 3.38, 33.28], [-3.59, 4.73, 33.21], [-3.5, 1.97, 33.03], [-2.51, 0.34, 32.14], [-2.6, 3.53, 31.97], [-1.61, 1.88, 31.08], [-1.51, 4.83, 30.91], [-3.98, 0.51, 30.86], [-4.11, 3.45, 30.68], [-0.14, 1.76, 29.78], [-5.0, 5.03, 29.67], [-1.04, 3.36, 28.75], [-1.16, 0.58, 28.5], [-3.68, 2.03, 28.46], [-3.64, 4.99, 28.24], [-2.48, 3.34, 27.61], [-2.73, 0.93, 27.16], [-2.37, 4.6, 26.11], [-1.45, 2.28, 26.24], [-7.59, 1.77, 38.07], [-8.16, 4.73, 37.72], [-7.58, 3.15, 36.77], [-7.65, 0.52, 36.61], [-6.5, 4.7, 35.88], [-6.46, 1.9, 35.7], [-9.01, 3.25, 35.56], [-9.09, 0.53, 35.41], [-5.07, 4.57, 34.44], [-10.02, 2.06, 34.31], [-6.0, 0.43, 33.45], [-6.12, 3.38, 33.28], [-8.59, 4.73, 33.21], [-8.5, 1.97, 33.03], [-7.51, 0.34, 32.14], [-7.6, 3.53, 31.97], [-6.6, 1.89, 31.12], [-6.48, 4.84, 30.96], [-8.97, 0.54, 30.82], [-9.09, 3.47, 30.66], [-5.12, 1.8, 29.85], [-10.0, 5.04, 29.64], [-6.06, 3.39, 28.9], [-6.19, 0.57, 28.66], [-8.73, 2.02, 28.37], [-8.61, 4.97, 28.19], [-7.41, 3.29, 27.64], [-7.58, 0.87, 27.28], [-6.99, 4.4, 26.15], [-6.12, 2.14, 26.67], [-12.59, 1.77, 38.07], [-13.16, 4.73, 37.72], [-12.58, 3.15, 36.77], [-12.65, 0.52, 36.61], [-11.5, 4.7, 35.88], [-11.46, 1.9, 35.7], [-14.01, 3.25, 35.56], [-14.09, 0.53, 35.41], [-10.07, 4.57, 34.44], [-15.02, 2.06, 34.31], [-11.0, 0.43, 33.45], [-11.12, 3.38, 33.28], [-13.59, 4.73, 33.21], [-13.5, 1.97, 33.03], [-12.51, 0.34, 32.14], [-12.6, 3.53, 31.97], [-11.6, 1.9, 31.1], [-11.48, 4.86, 30.95], [-13.98, 0.53, 30.82], [-14.09, 3.44, 30.63], [-10.11, 1.84, 29.82], [-14.99, 5.05, 29.61], [-11.06, 3.47, 28.88], [-11.08, 0.64, 28.53], [-13.7, 2.06, 28.3], [-13.52, 5.05, 28.25], [-12.5, 3.38, 27.54], [-12.41, 1.0, 27.26], [-13.16, 3.95, 25.9], [-11.01, 2.55, 26.58]], "largest_force_eV_per_A": 0.064}, "notes_on_the_results": {"warnings": ["The joined cell has rearranged, moving an atom of O in MoO₂ by 1.9 Å, and another search could end elsewhere.", "The crystals have begun to react or mix, and the values include that. These atoms have lost at least half of their shortest bonds to their own crystal, and are bonded to the other: 1 O of MoO₂ (from Mo to Al)."]}, "run_times": ["structure search with the learned potential PET-MAD and D3 (220 atoms): 548 s on 16 vCPUs (AMD EPYC).", "r²SCAN+rVV10 potentials and edges of a bulk crystal in our DFT code (4 atoms): 5 s on 16 vCPUs (AMD EPYC).", "HSE06 band edges of a bulk crystal in our DFT code (4 atoms): 7 s on 16 vCPUs (AMD EPYC).", "r²SCAN+rVV10 relaxation of a slab in our DFT code, 5 runs (100 to 220 atoms): 43 to 1,601 s each on 16 vCPUs (AMD EPYC, Intel Xeon).", "r²SCAN+rVV10 single point of a slab in our DFT code, 2 runs (220 atoms): 170 to 316 s each on 60 vCPUs (AMD EPYC).", "r²SCAN+rVV10 single point of a slab in our DFT code, 3 runs (100 to 120 atoms): 65 to 225 s each on 16 vCPUs (AMD EPYC, Intel Xeon)."]}